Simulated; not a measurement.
{"series": "Diffusion of Mo along the Σ3 (111)[1-10] symmetric tilt boundary of metals", "what_changes": "the host", "about": "These values are gathered from the members' own records, and the series may have further members that aren't given here. A pair of members is compared in the methods that have both. The methods disagree on it if two put it in opposite orders, each by more than any stated margin, and it's otherwise too close to tell if one is within that margin. Signs are counted likewise. A percentage is null where the mean size is within the margin. Agreement between methods doesn't show that they're right.", "quantities": [{"quantity": "activation energy in the easiest direction, in eV", "methods_and_checks": ["r²SCAN forms and saddles in the DFT code, from a learned potential's search, with the other methods as single points on those structures, scaled to their own lattices. They're at 0 K, with one defect in a small periodic cell. Each activation energy counts from the lowest state in its own cell, so a boundary that binds the mover can have a higher one than the crystal and still carry more. H, B, C, N and O were made to travel only as interstitials. This sort missed its lab check, of activation energies in metals. Differences between guests in one metal were off by 0.41 eV, or 148% of their measured size. Differences between metals' self-diffusion were off by 0.50 eV, or 54% of their measured size. Most guests' measurements are of the triple product, which includes segregation, and were compared with the route's top over the guest in the perfect crystal. The median of three of our higher-energy boundaries stood for a polycrystal. Each was taken in its easiest direction, though a real polycrystal needs the harder ones too."], "members": [{"member": "Cu (fcc)", "r²SCAN": 1.95, "PBEsol": 2.13, "RPBE": 1.86}, {"member": "Rh (fcc)", "r²SCAN": 3.45, "PBEsol": 3.77, "RPBE": 3.24}, {"member": "W (bcc)", "r²SCAN": 2.26, "PBEsol": 2.09, "RPBE": 2.0}, {"member": "Ir (fcc)", "r²SCAN": 3.84, "PBEsol": 4.19, "RPBE": 3.65}], "agreement": {"margin": 0.05, "all methods": {"on_each_member's_sign": {"agree": 4, "disagree": 0}, "on_each_pair's_order": {"agree": 5, "disagree": 0, "too_close_to_tell": 1}}, "PBEsol against r²SCAN": {"on_each_member's_sign": {"agree": 4, "disagree": 0}, "on_each_pair's_order": {"agree": 5, "disagree": 0, "too_close_to_tell": 1}, "mean_difference": 0.17, "mean_absolute_difference_as_percent_of_the_mean_size": 8.9, "mean_absolute_difference_in_changes_between_members_as_percent_of_their_mean_size": 24.8}, "RPBE against r²SCAN": {"on_each_member's_sign": {"agree": 4, "disagree": 0}, "on_each_pair's_order": {"agree": 6, "disagree": 0}, "mean_difference": -0.187, "mean_absolute_difference_as_percent_of_the_mean_size": 6.5, "mean_absolute_difference_in_changes_between_members_as_percent_of_their_mean_size": 7.7}}}, {"quantity": "segregation energy of the lowest state, in eV (negative where it's bound)", "methods_and_checks": ["r²SCAN forms and saddles in the DFT code, from a learned potential's search, with the other methods as single points on those structures, scaled to their own lattices. They're at 0 K, with one defect in a small periodic cell. Each activation energy counts from the lowest state in its own cell, so a boundary that binds the mover can have a higher one than the crystal and still carry more. H, B, C, N and O were made to travel only as interstitials. This sort missed its lab check, of activation energies in metals. Differences between guests in one metal were off by 0.41 eV, or 148% of their measured size. Differences between metals' self-diffusion were off by 0.50 eV, or 54% of their measured size. Most guests' measurements are of the triple product, which includes segregation, and were compared with the route's top over the guest in the perfect crystal. The median of three of our higher-energy boundaries stood for a polycrystal. Each was taken in its easiest direction, though a real polycrystal needs the harder ones too."], "members": [{"member": "Cu (fcc)", "r²SCAN": -0.04, "PBEsol": -0.04, "RPBE": -0.05}, {"member": "Rh (fcc)", "r²SCAN": -0.06, "PBEsol": -0.06, "RPBE": -0.05}, {"member": "W (bcc)", "r²SCAN": -0.13, "PBEsol": -0.11, "RPBE": -0.11}, {"member": "Ir (fcc)", "r²SCAN": -0.08, "PBEsol": -0.08, "RPBE": -0.07}], "agreement": {"margin": 0.05, "all methods": {"on_each_member's_sign": {"agree": 2, "disagree": 0, "too_close_to_tell": 2}, "on_each_pair's_order": {"agree": 1, "disagree": 0, "too_close_to_tell": 5}}, "PBEsol against r²SCAN": {"on_each_member's_sign": {"agree": 3, "disagree": 0, "too_close_to_tell": 1}, "on_each_pair's_order": {"agree": 1, "disagree": 0, "too_close_to_tell": 5}, "mean_difference": 0.005, "mean_absolute_difference_as_percent_of_the_mean_size": 6.5, "mean_absolute_difference_in_changes_between_members_as_percent_of_their_mean_size": null}, "RPBE against r²SCAN": {"on_each_member's_sign": {"agree": 2, "disagree": 0, "too_close_to_tell": 2}, "on_each_pair's_order": {"agree": 2, "disagree": 0, "too_close_to_tell": 4}, "mean_difference": 0.0075, "mean_absolute_difference_as_percent_of_the_mean_size": 16.1, "mean_absolute_difference_in_changes_between_members_as_percent_of_their_mean_size": null}}}, {"quantity": "activation energy in the easiest direction less the perfect crystal's, in eV", "methods_and_checks": ["r²SCAN forms and saddles in the DFT code, from a learned potential's search, with the other methods as single points on those structures, scaled to their own lattices. They're at 0 K, with one defect in a small periodic cell. Each activation energy counts from the lowest state in its own cell, so a boundary that binds the mover can have a higher one than the crystal and still carry more. H, B, C, N and O were made to travel only as interstitials. This sort missed its lab check, of activation energies in metals. Differences between guests in one metal were off by 0.41 eV, or 148% of their measured size. Differences between metals' self-diffusion were off by 0.50 eV, or 54% of their measured size. Most guests' measurements are of the triple product, which includes segregation, and were compared with the route's top over the guest in the perfect crystal. The median of three of our higher-energy boundaries stood for a polycrystal. Each was taken in its easiest direction, though a real polycrystal needs the harder ones too."], "members": [{"member": "Cu (fcc)", "r²SCAN": -0.02, "PBEsol": -0.05, "RPBE": -0.01}, {"member": "Rh (fcc)", "r²SCAN": -0.48, "PBEsol": -0.46, "RPBE": -0.44}, {"member": "W (bcc)", "r²SCAN": -3.17, "PBEsol": -3.01, "RPBE": -2.82}, {"member": "Ir (fcc)", "r²SCAN": -0.79, "PBEsol": -0.77, "RPBE": -0.73}], "agreement": {"margin": 0.05, "all methods": {"on_each_member's_sign": {"agree": 3, "disagree": 0, "too_close_to_tell": 1}, "on_each_pair's_order": {"agree": 6, "disagree": 0}}, "PBEsol against r²SCAN": {"on_each_member's_sign": {"agree": 3, "disagree": 0, "too_close_to_tell": 1}, "on_each_pair's_order": {"agree": 6, "disagree": 0}, "mean_difference": 0.0425, "mean_absolute_difference_as_percent_of_the_mean_size": 5.2, "mean_absolute_difference_in_changes_between_members_as_percent_of_their_mean_size": 5.8}, "RPBE against r²SCAN": {"on_each_member's_sign": {"agree": 3, "disagree": 0, "too_close_to_tell": 1}, "on_each_pair's_order": {"agree": 6, "disagree": 0}, "mean_difference": 0.115, "mean_absolute_difference_as_percent_of_the_mean_size": 10.3, "mean_absolute_difference_in_changes_between_members_as_percent_of_their_mean_size": 10.7}}}, {"quantity": "activation energy of that mover's dilute flux in the easiest direction less the perfect crystal's, in eV (with the segregation energy counted)", "methods_and_checks": ["r²SCAN forms and saddles in the DFT code, from a learned potential's search, with the other methods as single points on those structures, scaled to their own lattices. They're at 0 K, with one defect in a small periodic cell. Each activation energy counts from the lowest state in its own cell, so a boundary that binds the mover can have a higher one than the crystal and still carry more. H, B, C, N and O were made to travel only as interstitials. This sort missed its lab check, of activation energies in metals. Differences between guests in one metal were off by 0.41 eV, or 148% of their measured size. Differences between metals' self-diffusion were off by 0.50 eV, or 54% of their measured size. Most guests' measurements are of the triple product, which includes segregation, and were compared with the route's top over the guest in the perfect crystal. The median of three of our higher-energy boundaries stood for a polycrystal. Each was taken in its easiest direction, though a real polycrystal needs the harder ones too."], "members": [{"member": "Cu (fcc)", "r²SCAN": -0.06, "PBEsol": -0.09, "RPBE": -0.06}, {"member": "Rh (fcc)", "r²SCAN": -0.54, "PBEsol": -0.52, "RPBE": -0.5}, {"member": "W (bcc)", "r²SCAN": -3.3, "PBEsol": -3.12, "RPBE": -2.94}, {"member": "Ir (fcc)", "r²SCAN": -0.87, "PBEsol": -0.85, "RPBE": -0.8}], "agreement": {"margin": 0.05, "all methods": {"on_each_member's_sign": {"agree": 4, "disagree": 0}, "on_each_pair's_order": {"agree": 6, "disagree": 0}}, "PBEsol against r²SCAN": {"on_each_member's_sign": {"agree": 4, "disagree": 0}, "on_each_pair's_order": {"agree": 6, "disagree": 0}, "mean_difference": 0.0475, "mean_absolute_difference_as_percent_of_the_mean_size": 5.2, "mean_absolute_difference_in_changes_between_members_as_percent_of_their_mean_size": 6.3}, "RPBE against r²SCAN": {"on_each_member's_sign": {"agree": 4, "disagree": 0}, "on_each_pair's_order": {"agree": 6, "disagree": 0}, "mean_difference": 0.117, "mean_absolute_difference_as_percent_of_the_mean_size": 9.9, "mean_absolute_difference_in_changes_between_members_as_percent_of_their_mean_size": 11.0}}}]}